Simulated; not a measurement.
{"series": "Adsorption of the chlorosilanes on amorphous Si₃N₄ with 4.3 NH₂ and 4.3 NH per nm²", "what_changes": "the number of Cl", "about": "These values are gathered from the members' own records, and the series may have further members that aren't given here. A pair of members is compared in the methods that have both. The methods disagree on it if two put it in opposite orders, each by more than any stated margin, and it's otherwise too close to tell if one is within that margin. Signs are counted likewise. A percentage is null where the mean size is within the margin. Agreement between methods doesn't show that they're right.", "quantities": [{"quantity": "adsorption energy, in eV", "methods_and_checks": ["Plane-wave PAW DFT, with one adsorbate in a periodic slab's cell. A learned potential proposed the poses, r²SCAN+rVV10 relaxed the best, and the other functionals took its lowest structure, which they relaxed again on metals and left as it was elsewhere, so another form may be lower in them. Each value is for the lowest structure found in which the adsorbate stays whole, counted from the clean slab and the free adsorbate, and is negative for binding. A member that reacted in every start, or in effect in its lowest structure, is missing. Reactions weren't searched for and no barrier was calculated, so a member with no remark on a lower product may be only metastable too. Members can also differ in their cell, as each one's coverage shows, and unlike surfaces in their slab's thickness and in how fully they're ended."], "members": [{"member": "SiH4", "note": "0.9 per nm²; no bond to the surface; counted from a metastable form of the clean slab; its class is unchecked against measurements", "r²SCAN+rVV10": -0.37, "rev-vdW-DF2": -0.34, "RPBE-D3": -0.39, "HSE06-D3": -0.48, "ωB97M-V": -0.42}, {"member": "SiH2Cl2", "note": "0.9 per nm²; Si bonded to the surface's N at 2.06 Å, hydrogen-bonded; counted from a metastable form of the clean slab; its class is unchecked against measurements", "r²SCAN+rVV10": -0.9, "rev-vdW-DF2": -0.84, "RPBE-D3": -0.88, "HSE06-D3": -1.11, "ωB97M-V": -0.95}, {"member": "SiHCl3", "note": "0.9 per nm²; Si bonded to the surface's N at 1.72 Å, hydrogen-bonded, with 1 N–H bond of the slab opened; counted from a metastable form of the clean slab; its class is unchecked against measurements", "r²SCAN+rVV10": -0.93, "rev-vdW-DF2": -0.86, "RPBE-D3": -0.84, "HSE06-D3": -1.15, "ωB97M-V": -0.96}, {"member": "SiCl4", "note": "0.9 per nm²; Si bonded to the surface's N at 1.70 Å, hydrogen-bonded, with 1 N–H bond of the slab opened; counted from a metastable form of the clean slab; its class is unchecked against measurements", "r²SCAN+rVV10": -1.07, "rev-vdW-DF2": -1.02, "RPBE-D3": -0.95, "HSE06-D3": -1.34, "ωB97M-V": -1.14}], "agreement": {"margin": 0.05, "all methods": {"on_each_member's_sign": {"agree": 4, "disagree": 0}, "on_each_pair's_order": {"agree": 5, "disagree": 0, "too_close_to_tell": 1}}, "rev-vdW-DF2 against r²SCAN+rVV10": {"on_each_member's_sign": {"agree": 4, "disagree": 0}, "on_each_pair's_order": {"agree": 5, "disagree": 0, "too_close_to_tell": 1}, "mean_difference": 0.0525, "mean_absolute_difference_as_percent_of_the_mean_size": 6.4, "mean_absolute_difference_in_changes_between_members_as_percent_of_their_mean_size": 6.1}, "RPBE-D3 against r²SCAN+rVV10": {"on_each_member's_sign": {"agree": 4, "disagree": 0}, "on_each_pair's_order": {"agree": 5, "disagree": 0, "too_close_to_tell": 1}, "mean_difference": 0.0525, "mean_absolute_difference_as_percent_of_the_mean_size": 7.6, "mean_absolute_difference_in_changes_between_members_as_percent_of_their_mean_size": 23.0}, "HSE06-D3 against r²SCAN+rVV10": {"on_each_member's_sign": {"agree": 4, "disagree": 0}, "on_each_pair's_order": {"agree": 5, "disagree": 0, "too_close_to_tell": 1}, "mean_difference": -0.202, "mean_absolute_difference_as_percent_of_the_mean_size": 24.8, "mean_absolute_difference_in_changes_between_members_as_percent_of_their_mean_size": 23.0}, "ωB97M-V against r²SCAN+rVV10": {"on_each_member's_sign": {"agree": 4, "disagree": 0}, "on_each_pair's_order": {"agree": 5, "disagree": 0, "too_close_to_tell": 1}, "mean_difference": -0.05, "mean_absolute_difference_as_percent_of_the_mean_size": 6.1, "mean_absolute_difference_in_changes_between_members_as_percent_of_their_mean_size": 5.6}}}]}